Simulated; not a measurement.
{"material": "amorphous Si₆₄Al₃₁Sc₅ oxide", "family": "silicate, aluminate and oxynitride glasses", "design": {"Al": 31, "Mg": 0, "Sr": 0, "La": 0, "Y": 0, "Sc": 5, "Ta": 0, "Ti": 0, "nitrogen": 0}, "nominal_atomic_percent": {"Si": 22.7, "Al": 10.99, "Sc": 1.77, "O": 64.54}, "method": "One small cell of this glass, which a learned potential quenched from the melt. r²SCAN in the DFT code relaxed the atoms without spin, in a cell whose volume the potential had set, and HSE06 was run on the result. A gap lies between a cell's highest filled and lowest empty levels at Γ, so tail and defect states count. The formation energy is from the elements' crystals and O₂ and N₂ molecules, with no correction. The quench is many orders of magnitude faster than any real melt's, and the glass has no hydrogen or pores, so a deposited film may be denser or lighter. This composition may crystallise or unmix when it is really melted.", "check_against_measurements": "None of these values has been checked against measurements.", "atoms_in_the_cell": {"Al": 9, "O": 51, "Sc": 1, "Si": 18}, "shows_crystalline_order": false, "formation_energy_ev_per_atom": -2.986, "r2scan_gap_ev": 3.316, "hse06_gap_ev": 4.69, "relaxation": {"converged": true, "steps": 7, "energy_change_ev": -0.132, "largest_force_left_ev_per_angstrom": 0.038}, "structure_from_the_learned_potential": {"cubic_cell_side_angstrom": 10.358, "positions_angstrom": {"Al": [[6.017, 8.153, 2.609], [0.661, 3.346, 1.012], [2.723, 10.259, 2.168], [1.913, 7.659, 6.717], [5.624, 6.087, 5.153], [3.031, 1.175, 10.324], [1.839, 2.477, 8.406], [1.835, 8.514, 9.817], [5.159, 5.302, 2.304]], "O": [[2.247, 6.042, 7.084], [9.583, 2.474, 1.494], [7.774, 2.312, 7.871], [7.376, 0.769, 5.203], [6.953, 1.55, 1.313], [8.756, 7.5, 7.893], [3.341, 8.444, 5.966], [5.4, 4.149, 1.074], [5.836, 9.81, 2.371], [4.822, 10.245, 5.429], [7.597, 7.564, 2.62], [7.754, 9.034, 9.731], [8.642, 6.719, 0.028], [1.881, 2.52, 10.258], [9.193, 6.274, 4.2], [8.228, 8.688, 5.583], [1.371, 6.329, 3.474], [10.221, 4.583, 0.05], [3.074, 1.069, 8.551], [5.509, 3.155, 8.956], [4.423, 5.159, 5.928], [8.407, 5.069, 1.972], [2.249, 8.766, 8.108], [5.164, 7.01, 1.482], [7.541, 4.463, 9.906], [2.114, 4.311, 4.985], [6.462, 5.479, 3.615], [5.235, 5.857, 9.494], [3.385, 9.231, 3.349], [5.277, 7.752, 4.279], [0.177, 2.148, 8.066], [0.594, 7.757, 5.616], [1.218, 0.477, 2.715], [8.841, 1.029, 9.831], [5.507, 1.735, 3.652], [5.077, 8.592, 9.602], [9.026, 0.19, 7.236], [2.974, 7.251, 10.302], [4.1, 1.129, 1.46], [9.016, 0.023, 2.005], [0.111, 8.451, 9.778], [5.873, 0.49, 8.618], [0.012, 8.481, 3.157], [9.806, 0.231, 4.612], [5.538, 2.053, 6.496], [2.703, 3.526, 7.391], [6.413, 8.663, 7.435], [6.956, 6.434, 6.173], [2.443, 9.908, 0.441], [3.719, 5.239, 3.16], [1.552, 3.912, 2.376]], "Sc": [[3.849, 9.847, 7.585]], "Si": [[6.407, 9.298, 8.928], [9.116, 1.46, 8.29], [5.835, 1.178, 5.146], [9.0, 7.953, 9.448], [2.9, 4.754, 6.369], [5.661, 1.021, 2.16], [5.922, 4.404, 9.939], [7.635, 7.741, 6.757], [0.202, 7.215, 4.161], [8.598, 1.3, 1.075], [2.171, 4.9, 3.464], [4.558, 7.132, 10.27], [8.773, 5.162, 0.373], [10.199, 10.095, 3.095], [4.164, 8.906, 4.682], [6.194, 2.05, 8.001], [7.999, 6.11, 3.121], [8.659, 10.246, 5.676]]}}, "structure_relaxed_by_dft": {"cubic_cell_side_angstrom": 10.358, "positions_angstrom": {"Al": [[6.021, 8.134, 2.618], [0.658, 3.373, 1.042], [2.693, 10.251, 2.19], [1.894, 7.639, 6.715], [5.627, 6.053, 5.144], [3.016, 1.178, 10.33], [1.83, 2.512, 8.419], [1.817, 8.497, 9.845], [5.171, 5.281, 2.293]], "O": [[2.259, 6.041, 7.1], [9.575, 2.475, 1.481], [7.783, 2.306, 7.868], [7.366, 0.746, 5.233], [6.945, 1.543, 1.312], [8.759, 7.512, 7.89], [3.328, 8.46, 5.992], [5.401, 4.154, 1.036], [5.829, 9.793, 2.374], [4.826, 10.239, 5.453], [7.613, 7.578, 2.639], [7.728, 9.02, 9.733], [8.625, 6.721, 0.025], [1.875, 2.523, 10.266], [9.227, 6.257, 4.168], [8.225, 8.686, 5.576], [1.417, 6.345, 3.501], [10.232, 4.601, 0.058], [3.069, 1.057, 8.557], [5.504, 3.177, 8.921], [4.446, 5.155, 5.97], [8.374, 5.075, 1.943], [2.241, 8.748, 8.126], [5.18, 7.001, 1.463], [7.553, 4.458, 9.868], [2.14, 4.323, 5.005], [6.466, 5.483, 3.603], [5.246, 5.882, 9.469], [3.358, 9.255, 3.388], [5.254, 7.749, 4.288], [0.177, 2.157, 8.074], [0.591, 7.77, 5.61], [1.186, 0.492, 2.693], [8.837, 1.017, 9.825], [5.509, 1.714, 3.659], [5.05, 8.618, 9.58], [9.053, 0.186, 7.231], [2.973, 7.245, 10.311], [4.096, 1.12, 1.47], [8.991, 0.017, 2.008], [0.093, 8.471, 9.771], [5.873, 0.496, 8.588], [0.03, 8.479, 3.133], [9.796, 0.225, 4.6], [5.529, 2.081, 6.476], [2.747, 3.527, 7.419], [6.415, 8.645, 7.435], [6.966, 6.428, 6.156], [2.421, 9.907, 0.454], [3.752, 5.249, 3.183], [1.576, 3.921, 2.394]], "Sc": [[3.809, 9.821, 7.593]], "Si": [[6.403, 9.306, 8.909], [9.126, 1.455, 8.287], [5.837, 1.168, 5.159], [8.983, 7.951, 9.448], [2.916, 4.754, 6.388], [5.663, 1.007, 2.163], [5.939, 4.425, 9.905], [7.64, 7.728, 6.742], [0.221, 7.215, 4.147], [8.602, 1.295, 1.07], [2.194, 4.906, 3.487], [4.557, 7.136, 10.259], [8.772, 5.155, 0.358], [10.18, 10.088, 3.089], [4.16, 8.908, 4.697], [6.202, 2.07, 7.972], [8.015, 6.113, 3.113], [8.666, 10.239, 5.68]]}}, "run_times": ["a learned potential's quench at 7 K/ps in LAMMPS, 4 melts to a run, 4 runs (398 to 403 atoms): 2,822 to 2,978 s each on 4 vCPUs (AMD EPYC).", "a learned potential's quench of 6 small cells in LAMMPS (79 atoms): 328 s on 4 vCPUs (AMD EPYC).", "r²SCAN relaxation, 6 runs (79 atoms): 25 to 68 s each on 16 vCPUs (Intel Xeon).", "r²SCAN single point, 6 runs (79 atoms): 7 to 12 s each on 16 vCPUs (Intel Xeon).", "HSE06 single point, 6 runs (79 atoms): 14 to 28 s each on 16 vCPUs (Intel Xeon)."]}